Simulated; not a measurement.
{"formula": "CsRbS2", "space_group": "Pnma", "property": "band gap", "method": {"name": "HSE06, without phonons or spin–orbit coupling, but for the values that name the coupling", "program": "our DFT code", "known_error": "In our tests on 150 semiconductors to which it gave 1 to 4 eV, HSE06 missed the measured gap by 0.3 eV on average, and was up to about 1 eV too narrow in ionic ones."}, "notes": ["Coordinates of k are in the reciprocal axes of the conventional cell."], "structure": {"cell": {"a": 9.062, "b": 6.254, "c": 10.283}, "sites": [["Cs", "4c", 0.0588, 0.25, 0.1452], ["Rb", "4c", 0.1058, 0.25, 0.6095], ["S", "8d", 0.2384, 0.5802, 0.3802]], "relaxed_in": "r²SCAN+rVV10", "starting_structure": "a guess, made by putting other elements into another crystal's structure, and relaxing or resizing it with learned potentials"}, "values": {"band_gap_eV": 2.75, "gap_type": "indirect", "valence_top_at": "Γ", "conduction_bottom_at": "zone-boundary point k = (0, 0.5, 0)", "least_direct_gap_eV": 2.86, "least_direct_gap_at": "zone-boundary point k = (0, 0.5, 0)", "band_gap_with_spin_orbit_eV": 2.75}, "ground_state": {"method": "r²SCAN+rVV10", "program": "our DFT code", "energy_above_hull_meV_per_atom": 3, "band_gap_eV": 1.92, "magnetic_order": "none"}, "notes_on_the_results": {"notes": ["Spin–orbit coupling doesn't change the gap in r²SCAN on this structure, and so is taken not to change HSE06's.", "The remaining notes are on the crystal's structure and ground state.", "An estimate puts this formula's other structure higher. It rests on a stored DFT result in VASP's r²SCAN+rVV10, shifted by a fit to the scale of our DFT code's r²SCAN+rVV10. Only the shift depends on a structure that a learned potential relaxed."]}, "run_times": {"this_property": ["Our DFT code, HSE06 single point with band energies (16 atoms, 16 k-points, bands at 1 k-point): 14 s on 32 vCPUs (AMD EPYC).", "Our DFT code, r²SCAN single point, 2 runs (16 atoms): 13 s (16 k-points) and 27 s (72 k-points) on 4 vCPUs (AMD EPYC).", "Our DFT code, r²SCAN single point with band energies (16 atoms, 16 k-points, bands at 54 k-points): 12 s on 16 vCPUs (AMD EPYC).", "Our DFT code, r²SCAN single point with band energies, 2 runs (16 atoms, 16 k-points): 21 s (bands at 10 k-points) and 23 s (bands at 19 k-points) on 4 vCPUs (AMD EPYC).", "Our DFT code, r²SCAN+SOC single point with band energies (16 atoms, 16 k-points, with a search for the band edges over many further k-points): 23 s on 16 vCPUs (AMD EPYC).", "Together these used 22 vCPU-minutes.", "Of these, the runs added for a study of the band edges with spin–orbit coupling (methods run: r²SCAN, r²SCAN+SOC) used 15 vCPU-minutes.", "A calculation may also rest on runs that weren't added for it."]}}